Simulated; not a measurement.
{"series": "Adsorption of the compounds M(NMe2)4 on a free sheet of graphene", "what_changes": "the central atom M", "about": "These values are gathered from the members' own records, and the series may have further members that aren't given here. A pair of members is compared in the methods that have both. The methods disagree on it if two put it in opposite orders, each by more than any stated margin, and it's otherwise too close to tell if one is within that margin. Signs are counted likewise. A percentage is null where the mean size is within the margin. Agreement between methods doesn't show that they're right.", "quantities": [{"quantity": "adsorption energy, in eV", "methods_and_checks": ["Plane-wave PAW DFT, with one adsorbate in a periodic slab's cell. A learned potential proposed the poses, r²SCAN+rVV10 relaxed the best, and the other functionals took its lowest structure, which they relaxed again on metals and left as it was elsewhere, so another form may be lower in them. Each value is for the lowest structure found in which the adsorbate stays whole, counted from the clean slab and the free adsorbate, and is negative for binding. A member that reacted in every start, or in effect in its lowest structure, is missing. Reactions weren't searched for and no barrier was calculated, so a member with no remark on a lower product may be only metastable too. Members can also differ in their cell, as each one's coverage shows, and unlike surfaces in their slab's thickness and in how fully they're ended."], "members": [{"member": "Ti(NMe2)4", "note": "0.8 per nm²; no bond to the surface; its class is unchecked against measurements", "r²SCAN+rVV10": -0.66, "rev-vdW-DF2": -0.62, "RPBE-D3": -0.66}, {"member": "Zr(NMe2)4", "note": "0.8 per nm²; no bond to the surface; its class is unchecked against measurements", "r²SCAN+rVV10": -0.69, "rev-vdW-DF2": -0.64, "RPBE-D3": -0.69}, {"member": "Sn(NMe2)4", "note": "0.8 per nm²; no bond to the surface; its class is unchecked against measurements", "r²SCAN+rVV10": -0.7, "rev-vdW-DF2": -0.66, "RPBE-D3": -0.67}, {"member": "Hf(NMe2)4", "note": "0.8 per nm²; no bond to the surface; its class is unchecked against measurements", "r²SCAN+rVV10": -0.68, "rev-vdW-DF2": -0.63, "RPBE-D3": -0.67}], "agreement": {"margin": 0.05, "all methods": {"on_each_member's_sign": {"agree": 4, "disagree": 0}, "on_each_pair's_order": {"agree": 0, "disagree": 0, "too_close_to_tell": 6}}, "rev-vdW-DF2 against r²SCAN+rVV10": {"on_each_member's_sign": {"agree": 4, "disagree": 0}, "on_each_pair's_order": {"agree": 0, "disagree": 0, "too_close_to_tell": 6}, "mean_difference": 0.045, "mean_absolute_difference_as_percent_of_the_mean_size": 6.6, "mean_absolute_difference_in_changes_between_members_as_percent_of_their_mean_size": null}, "RPBE-D3 against r²SCAN+rVV10": {"on_each_member's_sign": {"agree": 4, "disagree": 0}, "on_each_pair's_order": {"agree": 0, "disagree": 0, "too_close_to_tell": 6}, "mean_difference": 0.01, "mean_absolute_difference_as_percent_of_the_mean_size": 1.5, "mean_absolute_difference_in_changes_between_members_as_percent_of_their_mean_size": null}}}]}